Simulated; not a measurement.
{"property": "how strain changes a point defect's energies", "host": "α-Al2O3", "formula": "Al2O3", "defect": "Hf on a site of Al paired with Zr on a site of Al", "symbol": "Hf_Al–Zr_Al", "method": "Plane-wave PAW DFT, in a supercell of 190 sites with one k-point away from Γ, Gaussian smearing of 0.01 eV and no symmetry, at 0 K and without vibrations, dispersion or spin–orbit coupling. Each charge starts from its own lowest site, structure and spin, which a search of many sites, rebonded shapes and random moves had found in r²SCAN and HSE06, without strain and with an older build. HSE06 relaxed the atoms to 0.005 eV/Å without strain, and to 0.01 at each strain of the series. DD-r²SCAN and r²SCAN each moved the atoms again, without strain. Each method has its own lattice and elastic constants, and its cutoff's middle is 510 eV in HSE06, 570 eV in DD-r²SCAN and 570 eV in r²SCAN. DD-r²SCAN is a dielectric-dependent global hybrid on r²SCAN, whose 32.2% of exact exchange is the inverse of r²SCAN's optical permittivity. G₀W₀ gives only the slope of the host's gap, on r²SCAN's orbitals and lattice and among 4×4×4 k-points. Each relaxed cell was searched for lower electronic states, with an open shell's net spin held. A strained one starts from the unstrained structure and magnetic order, so another form may come lower under strain. Dipoles come from the stress less the perfect supercell's, averaged over the defect's own symmetry. Charged formation energies have Kumagai and Oba's correction, with r²SCAN's static permittivity and its slope in the strain. Their dipoles take the band edge's own slope, in place of the program's estimated offset.", "known_error": "Against measurements, and as a share of their mean size, HSE06 missed the volumes of 12 dopants in Si, Ge, GaAs and diamond by 20% on average, the pressure shifts of 16 levels in Si, Ge, GaAs and InP by 19%, and the traceless dipoles of 6 defects in Si and diamond by 26%, with every clear sign right. Most of those levels' shifts are largely the band's own. No other host was checked, and so no oxide or nitride.", "definitions": "Strain and stress are positive in tension. The conventional cell's a lies along x and its b in the plane of x and y, and tensors are listed as xx, yy, zz, yz, xz and xy. The elastic dipole is minus the formation energy's slope in the strain, with the atoms' chemical potentials fixed. The relaxation volume is that energy's slope in the pressure, where 1 Å³ is 6.24 meV/GPa. It's the crystal's change of volume at a fixed number of sites. An atom's listed neighbours are only its nearest, and may leave out bonds that are over about a tenth longer. A charged defect's values depend on where its electrons go, and have the Fermi level tied to the valence band's top unless they name the conduction band. Where a strain splits either edge, dipoles and slopes take its mean, while the series takes the highest valence state and the lowest conduction one. Under biaxial strain the crystal is a film on the named plane with a free face, and under uniaxial stress a bar along the named direction with free sides, both by linear elasticity. Slopes are for the printed orientation under each equivalent plane or direction. The series takes at each sign the one that lowers the energy most, as if the defect could turn. Each charge is oriented and turned by itself, so the difference of two charges' printed slopes needn't be a level's. The values hold only for the printed form and its copies under the host's symmetry. Any form on an unlike site or along an unlike bond wasn't strained, though it can lie close in energy and have slopes of the other sign.", "notes": ["By the search it can also take the charge -3, -2 and +2, at which it wasn't strained.", "All the methods share a supercell and k-point that needn't have the host's symmetry. Where an unpaired electron has nearly equal orbitals to choose from, that can pick one or turn the dipole."], "host_crystal": {"space_group": "R-3c", "a_b_c_Å": {"HSE06": [4.753, 4.753, 12.98], "DD-r²SCAN": [4.719, 4.719, 12.89], "r²SCAN": [4.759, 4.759, 12.996]}, "volume_per_atom_Å3": {"HSE06": 8.46, "DD-r²SCAN": 8.29, "r²SCAN": 8.5}, "bulk_modulus_GPa": {"HSE06": 258, "DD-r²SCAN": 277, "r²SCAN": 255}, "elastic_constants_in_HSE06_GPa": {"C11": 500, "C12": 166, "C13": 121, "C14": 21, "C24": -21, "C33": 503, "C44": 150, "C56": 21, "C66": 167}, "band_gap_eV": {"HSE06": 8.17, "DD-r²SCAN": 10.51, "r²SCAN": 7.15}, "gap_under_pressure_meV_per_GPa": {"HSE06": 51.3, "DD-r²SCAN": 50.2, "r²SCAN": 49.6, "G₀W₀": 56.8}, "dipole_to_add_per_unit_charge_for_the_conduction_band_in_HSE06_eV": [17.6, 17.6, 5.3, 0.0, 0.0, 0.0]}, "states": [{"charge": 1, "net_spin_μB": 1, "structure_in_HSE06": {"point_group_within_0.04_Å": "3", "in_words": "One Zr has 3 O at 2.02 Å, 3 O at 2.18 Å and 1 Hf at 2.75 Å, and lies on a site of Al, which in the perfect crystal has 6 neighbours at a mean 1.91 Å. One Hf has 6 O at 2.00 to 2.14 Å and 1 Zr at 2.75 Å, and lies on a site of Al, which in the perfect crystal has 6 neighbours at a mean 1.91 Å. The largest moments, in μB, are 0.44 on Zr and 0.26 on Hf.", "nearest_atoms_Å": ["Zr 0.00 0.00 -1.38", "Hf 0.00 0.00 1.38", "O -0.80 1.63 2.23", "O -1.01 -1.51 2.23", "O 1.81 -0.12 2.23", "O 1.85 0.12 -2.17", "O -0.82 -1.66 -2.17", "O -1.03 1.54 -2.17", "O 0.83 -1.44 0.03", "O -1.66 0.00 0.03", "O 0.83 1.44 0.03"]}, "Bader_charges_and_volumes_in_HSE06": "Zr +2.36 e and 10.2 Å³; Hf +2.54 e and 9.7 Å³; the perfect host's Al +2.59 e and 3.1 Å³; the perfect host's O -1.72 e and 12.0 Å³", "elastic_dipole_eV": {"HSE06": [36.2, 36.2, 32.5, 0.0, 0.0, 0.0], "DD-r²SCAN": [39.2, 39.2, 34.4, 0.0, 0.0, 0.0], "r²SCAN": [36.3, 36.3, 32.2, 0.0, 0.0, 0.0]}, "relaxation_volume_Å3": {"HSE06": 21.7, "DD-r²SCAN": 21.7, "r²SCAN": 21.8}, "relaxation_volume_with_the_Fermi_level_at_the_conduction_band_Å3": {"HSE06": 29.9, "DD-r²SCAN": 29.8, "r²SCAN": 29.8}, "slopes_of_the_formation_energy": {"meV_per_%_of_biaxial_strain": {"(0 0 1)": {"HSE06": -567, "DD-r²SCAN": -618, "r²SCAN": -573}}, "meV_per_%_of_strain_under_uniaxial_stress": {"[1 0 0], [0 1 0], [1 1 0]": {"HSE06": -199, "DD-r²SCAN": -218, "r²SCAN": -202}}}}, {"charge": 0, "net_spin_μB": 0, "structure_in_HSE06": {"point_group_within_0.1_Å": "3", "in_words": "One Zr has 6 O at 2.07 to 2.17 Å, 1 Hf at 2.59 Å and 3 Al at 2.90 Å, and lies on a site of Al, which in the perfect crystal has 6 neighbours at a mean 1.91 Å. One Hf has 6 O at 2.05 to 2.14 Å, 1 Zr at 2.59 Å and 3 Al at 2.90 Å, and lies on a site of Al, which in the perfect crystal has 6 neighbours at a mean 1.91 Å.", "nearest_atoms_Å": ["Zr 0.00 0.00 -1.30", "Hf 0.00 0.00 1.29", "O 1.84 -0.13 2.21", "O -0.81 1.66 2.21", "O -1.03 -1.52 2.21", "O 1.87 0.13 -2.19", "O -0.82 -1.68 -2.19", "O -1.05 1.55 -2.19", "O 0.86 -1.50 0.03", "O -1.73 0.01 0.03", "O 0.87 1.49 0.03", "Al 0.01 2.87 0.87", "Al 2.48 -1.44 0.87", "Al -2.49 -1.43 0.87", "Al -2.48 1.44 -0.85", "Al 0.00 -2.87 -0.85", "Al 2.48 1.43 -0.85"]}, "Bader_charges_and_volumes_in_HSE06": "Zr +2.06 e and 10.9 Å³; Hf +2.24 e and 10.4 Å³", "elastic_dipole_eV": {"HSE06": [41.7, 41.7, 26.3, 0.0, 0.0, 0.0], "DD-r²SCAN": [45.0, 45.0, 28.1, 0.0, 0.0, 0.0], "r²SCAN": [41.7, 41.7, 25.7, 0.0, 0.0, 0.0]}, "relaxation_volume_Å3": {"HSE06": 22.5, "DD-r²SCAN": 22.6, "r²SCAN": 22.6}, "slopes_of_the_formation_energy": {"meV_per_%_of_biaxial_strain": {"(0 0 1)": {"HSE06": -707, "DD-r²SCAN": -765, "r²SCAN": -714}}, "meV_per_%_of_strain_under_uniaxial_stress": {"[1 0 0], [0 1 0], [1 1 0]": {"HSE06": -248, "DD-r²SCAN": -270, "r²SCAN": -252}}}}, {"charge": -1, "net_spin_μB": 1, "structure_in_HSE06": {"point_group_within_0.04_Å": "1", "in_words": "One Zr has 6 O at 2.08 to 2.23 Å, 1 Hf at 2.56 Å and 3 Al at 2.75 to 2.90 Å, and lies on a site of Al, which in the perfect crystal has 6 neighbours at a mean 1.91 Å. One Hf has 6 O at 2.05 to 2.21 Å, 1 Zr at 2.56 Å and 3 Al at 2.76 to 2.91 Å, and lies on a site of Al, which in the perfect crystal has 6 neighbours at a mean 1.91 Å. The host's other largest moves are O by 0.38 Å and O by 0.36 Å. The largest moments, in μB, are 0.39 on Zr and 0.29 on Hf.", "nearest_atoms_Å": ["Zr -0.02 1.26 -0.23", "Hf 0.02 -1.26 0.22", "O 1.85 -1.49 1.12", "O -0.88 0.18 1.41", "O -1.89 1.47 -1.10", "O 0.89 -0.25 -1.39", "O -1.55 -1.48 -1.19", "O -1.06 -2.86 1.16", "O 1.56 1.47 1.23", "O 1.08 2.87 -1.15", "O 0.82 -2.74 -1.20", "O -0.83 2.72 1.24", "Al 0.09 -1.43 -2.53", "Al -0.08 1.41 2.52", "Al -2.41 2.75 0.28", "Al 2.42 -2.77 -0.27", "Al 2.41 2.77 0.24", "Al -2.42 -2.79 -0.22"]}, "Bader_charges_and_volumes_in_HSE06": "Zr +1.73 e and 11.7 Å³; Hf +1.97 e and 11.0 Å³", "elastic_dipole_eV": {"HSE06": [47.5, 39.6, 38.2, 6.4, -7.6, -0.9], "DD-r²SCAN": [51.0, 42.4, 41.4, 7.0, -8.0, -0.9], "r²SCAN": [47.5, 39.3, 38.1, 6.5, -7.7, -0.9]}, "relaxation_volume_Å3": {"HSE06": 25.9, "DD-r²SCAN": 26.0, "r²SCAN": 26.1}, "relaxation_volume_with_the_Fermi_level_at_the_conduction_band_Å3": {"HSE06": 17.7, "DD-r²SCAN": 17.9, "r²SCAN": 18.1}, "slopes_of_the_formation_energy": {"meV_per_%_of_biaxial_strain": {"(0 0 1)": {"HSE06": -686, "DD-r²SCAN": -735, "r²SCAN": -688}}, "meV_per_%_of_strain_under_uniaxial_stress": {"[1 0 0]": {"HSE06": -280, "DD-r²SCAN": -302, "r²SCAN": -284}, "[0 1 0]": {"HSE06": -219, "DD-r²SCAN": -236, "r²SCAN": -220}, "[1 1 0]": {"HSE06": -223, "DD-r²SCAN": -240, "r²SCAN": -225}}}}], "levels": [{"transition": "(+1/0)", "above_the_valence_band_eV": {"HSE06": 5.86, "DD-r²SCAN": 7.05, "r²SCAN": 5.06}, "growth_of_its_distance_from_the_valence_band_meV_per_GPa": {"HSE06": 5, "DD-r²SCAN": 5, "r²SCAN": 5}, "growth_of_its_distance_from_the_conduction_band_meV_per_GPa": {"HSE06": 46, "DD-r²SCAN": 45, "r²SCAN": 45}}, {"transition": "(0/-1)", "notes": ["These charges' lowest forms are different centres, on unlike sites, along unlike axes or with their parts exchanged. So this level and its shifts hold only if the defect can move from one to the other."], "above_the_valence_band_eV": {"HSE06": 6.79, "DD-r²SCAN": 8.02, "r²SCAN": 5.97}, "growth_of_its_distance_from_the_valence_band_meV_per_GPa": {"HSE06": 21, "DD-r²SCAN": 21, "r²SCAN": 22}, "growth_of_its_distance_from_the_conduction_band_meV_per_GPa": {"HSE06": 30, "DD-r²SCAN": 29, "r²SCAN": 28}}], "agreement_of_the_methods": "Each of the defect's volumes and slopes has 3 methods. Of the 17 that aren't close to zero, they agree on every sign, and their range is a median 7% of the largest size. They agree on the order of the charges' volumes.", "series_in_HSE06": {"hydrostatic_pressure": {"volume_change_%": [-1.5, 0.0, 1.5], "pressure_GPa": [3.99, 0.0, -3.74], "band_gap_eV": [8.369, 8.17, 7.973], "charge_+1": {"change_in_formation_energy_meV": [532, 0, -513], "the_same_at_the_conduction_band_meV": [731, 0, -710], "mean_distance_from_Zr_to_its_6_nearest_O_Å": [2.089, 2.097, 2.106], "mean_distance_from_Hf_to_its_6_nearest_O_Å": [2.062, 2.07, 2.078]}, "charge_0": {"change_in_formation_energy_meV": [553, 0, -534], "mean_distance_from_Zr_to_its_6_nearest_O_Å": [2.114, 2.123, 2.132], "mean_distance_from_Hf_to_its_6_nearest_O_Å": [2.09, 2.098, 2.106]}, "charge_-1": {"change_in_formation_energy_meV": [634, 0, -615], "mean_distance_from_Zr_to_its_6_nearest_O_Å": [2.135, 2.145, 2.155], "mean_distance_from_Hf_to_its_6_nearest_O_Å": [2.105, 2.115, 2.124]}, "(+1/0)_above_the_valence_band_eV": [5.885, 5.864, 5.843], "(0/-1)_between_different_centres_above_the_valence_band_eV": [6.867, 6.787, 6.705]}, "biaxial_strain_on_(0 0 1)": {"strain_%": [-2.0, -1.0, 0.0, 1.0, 2.0], "stress_GPa": [-13.01, -6.29, 0.0, 5.88, 11.37], "volume_change_per_unit_strain": 1.52, "band_gap_eV": [8.594, 8.408, 8.17, 7.843, 7.519], "rise_of_the_valence_top_beyond_its_mean_slope_meV": [222, 88, 0, -2, -6], "charge_+1": {"change_in_formation_energy_meV": [1393, 663, 0, -557, -1097], "the_same_at_the_conduction_band_meV": [1817, 901, 0, -884, -1748], "mean_distance_from_Zr_to_its_6_nearest_O_Å": [2.077, 2.087, 2.097, 2.107, 2.118], "mean_distance_from_Hf_to_its_6_nearest_O_Å": [2.051, 2.06, 2.07, 2.08, 2.089]}, "charge_0": {"change_in_formation_energy_meV": [1448, 716, 0, -698, -1380], "mean_distance_from_Zr_to_its_6_nearest_O_Å": [2.101, 2.112, 2.123, 2.134, 2.145], "mean_distance_from_Hf_to_its_6_nearest_O_Å": [2.076, 2.087, 2.098, 2.109, 2.12]}, "charge_-1": {"change_in_formation_energy_meV": [1166, 604, 0, -682, -1351], "mean_distance_from_Zr_to_its_6_nearest_O_Å": [2.124, 2.134, 2.145, 2.157, 2.168], "mean_distance_from_Hf_to_its_6_nearest_O_Å": [2.096, 2.105, 2.115, 2.125, 2.135]}, "(+1/0)_above_the_valence_band_eV": [5.919, 5.917, 5.864, 5.723, 5.581], "(0/-1)_between_different_centres_above_the_valence_band_eV": [6.505, 6.675, 6.787, 6.803, 6.816]}, "uniaxial_stress_along_[1 0 0]_unless_another_is_named": {"strain_%": [-1.0, 0.0, 1.0], "stress_GPa": [-4.3, 0.0, 4.23], "volume_change_per_unit_strain": 0.53, "band_gap_eV": [8.242, 8.17, 8.053], "rise_of_the_valence_top_beyond_its_mean_slope_meV": [40, 0, 0], "charge_+1": {"change_in_formation_energy_meV": [239, 0, -197], "the_same_at_the_conduction_band_meV": [311, 0, -314], "mean_distance_from_Zr_to_its_6_nearest_O_Å": [2.094, 2.097, 2.101], "mean_distance_from_Hf_to_its_6_nearest_O_Å": [2.067, 2.07, 2.073]}, "charge_0": {"change_in_formation_energy_meV": [248, 0, -247], "mean_distance_from_Zr_to_its_6_nearest_O_Å": [2.119, 2.123, 2.127], "mean_distance_from_Hf_to_its_6_nearest_O_Å": [2.094, 2.098, 2.102]}, "charge_-1": {"direction": ["[0 1 0]", null, "[1 0 0]"], "change_in_formation_energy_meV": [180, 0, -285], "mean_distance_from_Zr_to_its_6_nearest_O_Å": [2.142, 2.145, 2.15], "mean_distance_from_Hf_to_its_6_nearest_O_Å": [2.112, 2.115, 2.119]}, "(+1/0)_above_the_valence_band_eV": [5.873, 5.864, 5.814], "(0/-1)_between_different_centres_above_the_valence_band_eV": [6.719, 6.787, 6.749]}}, "run_times": ["HSE06 relaxation and search for lower states of the perfect supercell, in the DFT code (190 atoms): 35 s on one H200.", "HSE06 relaxation and search for lower states, in the DFT code, 3 runs (190 atoms): 43 to 58 s each on one H100.", "HSE06 relaxations and searches for lower states under strain of the perfect supercell, in the DFT code (190 atoms): 43 s on one H100.", "HSE06 relaxations and searches for lower states under strain of the perfect supercell, in the DFT code, 3 runs (190 atoms): 38 to 74 s each on one H200.", "HSE06 relaxations and searches for lower states under strain, in the DFT code, 3 runs (190 atoms): 206 to 366 s each on one H100.", "DD-r²SCAN relaxation and search for lower states of the perfect supercell, in the DFT code (190 atoms): 36 s on one H200.", "DD-r²SCAN relaxation and search for lower states, in the DFT code, 3 runs (190 atoms): 52 to 93 s each on one H100.", "r²SCAN relaxation and search for lower states of the perfect supercell, in the DFT code (190 atoms): 118 s on 8 vCPUs (AMD EPYC).", "r²SCAN relaxation and search for lower states, in the DFT code, 3 runs (190 atoms): 284 to 462 s each on 8 vCPUs (AMD EPYC 9755)."]}